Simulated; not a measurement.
{"material": "Cmcm YSi(111) on F-43m ZnS(110)", "family": "metals on semiconductors and insulators", "design": {"substrate": "ZnS", "film": "YSi", "fit": 1}, "method": "One abrupt interface between two stoichiometric slabs in vacuum, at 0 K, with the film strained to the substrate. Indices are on the axes of each space group's standard setting. Each crystal was relaxed beforehand in r²SCAN+rVV10 in VASP. The learned potential PET-MAD ranked its faces and endings, and with D3 chose the arrangement, and but for magnetic metals and some other magnets set the film's thinning and inner displacements and each slab's far face, which DFT holds as they are. r²SCAN+rVV10 in our DFT code (PAW, 480 eV, dipole correction) relaxed up to 6 Å on each side of the interface, and the same atoms of each slab alone, for up to three pairs of endings. The values are those of the pair with the highest work of separation less the cost of its two cuts, which is the potential's less what the bare slabs gain in DFT. Band edges are those of the unstrained bulk crystals in HSE06, plus any spin–orbit shift from r²SCAN in VASP, lined up by the atoms' potentials in each slab's middle, and followed to the interface along any field there.", "check_against_measurements": {"summary": "The barriers were compared with published measurements on 249 pairs, whatever face was measured and with a pair's two barriers related by its measured gap, and were 0.45 eV off for electrons and 0.53 for holes (root mean square), with the largest misses on wide gaps. Their differences between two substrates under one metal beat predicting none, though for electrons only narrowly without the gaps of over 5 eV, but those between two metals on one substrate didn't: they were 0.44 eV off against 0.38, though 70% of those measured at 0.2 eV or more had the right sign. The works were compared with those of 62 pairs, mostly from liquid drops on ceramics or glass and then raised by 28% (the median by which the solid metals' calculated surface energies exceed their liquids' measured surface tensions), and were 0.76 J/m² too high on average, most of all on nitrides, SiC and diamond, and their differences were worse than predicting none (1.04 against 0.54 J/m²). The dipole is unchecked. Where two metals' barriers were calculated to differ by 0.65 eV or more, the measured difference was typically a third of that, so a ranking of metals is the calculation's, and may not hold in real contacts. The 25 electron barriers that were calculated at 0.6 eV or less, with 1.5 eV or more for holes, were 0.5 eV too low on average. About a fifth of the library was added after this comparison: most of its magnets, ordered alloys and semimetals, every crystal of over 24 atoms, and those with Pr, Nd or a noble gas. Eleven electron barriers with those metals, seven of them Cr's, were then 0.77 eV off, or 0.43 without Cr on BN, which was 2.2 eV too low. Three more were stopped unfinished.", "properties": {"electron barrier": {"bar": "missed, with an error in a change of substrate of 0.63 eV, against a bar of 0.40 and 1.31 for predicting no change", "least_change_taken_as_resolved": "0.65 eV"}, "hole barrier": {"bar": "missed, with an error in a change of substrate of 0.80 eV, against a bar of 0.40 and 1.71 for predicting no change", "least_change_taken_as_resolved": "0.8 eV"}}, "failed": {"a barrier's change between two metals on one substrate": "an error of 0.44 eV, against a bar of 0.40 and 0.38 for predicting no change", "work of separation": "an error in a change of 1.04 J/m², against a bar of 0.45 and 0.54 for predicting no change"}}, "known_limit": "Against measurements of liquid metals on crystals with a gap, this method's works of separation did worse than predicting no change. They are those of ideal, clean faces, and can be many times the measured ones, above all on diamond, SiC and nitrides. Our DFT code often warns that a k-mesh, which is shifted off Γ, lacks the crystal's symmetry. For 107 bulk crystals with that warning, the HSE06 gaps were within 0.1 eV of VASP's. Its effect on the slabs is untested.", "warnings": ["Nothing tests how far the two crystals would react in time, or whether this interface could be grown. Other faces, endings or oxygen contents can give very different values."], "substrate": {"formula": "ZnS", "space_group": "F-43m", "lattice_lengths_A": [5.37, 5.37, 5.37], "face": "(110)", "cells_in_the_ending": 1, "outer_planes_before_relaxing": "ZnS, ZnS at 1.9 Å", "on_the_relaxed_bare_face": "each element's outermost atom lies at a depth of 0.0 Å for S and 0.6 Å for Zn", "hse06_gap_eV": 3.4, "r2scan_rvv10_gap_without_spin_orbit_coupling_eV": 2.7, "spin_orbit_coupling_included": true, "bare_ionisation_energy_eV": 6.79, "bare_electron_affinity_eV": 3.39}, "film": {"formula": "YSi", "space_group": "Cmcm", "lattice_lengths_A": [4.276, 10.526, 3.837], "face": "(111)", "cells_in_the_ending": 1, "outer_planes_before_relaxing": "YSi, YSi at 0.9 Å, YSi at 2.8 Å", "on_the_relaxed_bare_face": "each element's outermost atom lies at a depth of 0.0 Å for Si and 0.2 Å for Y", "note": "The lattice lengths are the unstrained crystal's, and the bare levels the strained film's.", "bare_work_function_eV": 3.66}, "fit": "2 cells of YSi(111) on 3 of ZnS(110), with [11-2] along [1-1-2], in 61.2 Å² and 100 atoms; the film is strained by +1.8% and −4.1% in the plane and +0.4% along its normal", "values": {"electron_barrier_eV": 1.2, "hole_barrier_eV": 2.2, "work_of_separation_J_per_m2": 1.35, "shortest_distance_across_A": 2.43, "interface_dipole_eV": -0.93}, "standard_errors": {}, "definitions": {"electron_barrier_eV": "The substrate's conduction edge less the Fermi level.", "hole_barrier_eV": "The Fermi level less the substrate's valence edge.", "work_of_separation_J_per_m2": "The energy to part the interface into two relaxed slabs, with the film still strained.", "shortest_distance_across_A": "The shortest distance between an atom of the substrate and one of the film.", "interface_dipole_eV": "How far joining raises the film's levels against the substrate's, from where a common vacuum level puts them."}, "search": ["the learned potential PET-MAD, with D3's dispersion, relaxed 32 placings, and has a work of separation of 1.42 J/m² for this one", "ZnS ends, before relaxing and in one cell of its face, in ZnS, ZnS at 1.9 Å", "YSi ends, before relaxing and in one cell of its face, in YSi, YSi at 0.9 Å, YSi at 2.8 Å"], "other_endings": [], "bonding": "shortest distance across 2.43 Å (Si–Zn, the film's atom first); contacts within 1.17 times their covalent radii and 0.7 Å of both atoms' shortest: Si–Zn 3.3 per nm² at 2.43–2.47 Å, Y–S 8.2 per nm² at 2.74–3.01 Å, Y–Zn 4.9 per nm² at 2.97–3.07 Å", "structure": {"cell_A": [[3.798, 5.37, 0.0], [-7.595, 5.37, 0.0], [0.0, 0.0, 44.8]], "symbols": "Zn S Zn S Zn S Zn S Zn S Zn S Zn S Zn S Zn S Zn S Zn S Zn S Zn S Zn S Zn S Zn S Zn S Zn S Zn S Zn S Zn S Zn S Zn S Zn S Zn S Zn S Zn S Zn S Zn S Zn S Si Y Y Si Si Y Y Si Si Y Y Si Si Y Y Si Si Y Y Si Si Y Y Si Si Y Y Si Si Y Y Si Si Y Y Si Si Y Y Si", "substrate_atoms": 60, "positions_from_the_learned_potential_A": [[-1.9, 8.44, 7.4], [-3.8, 4.12, 6.84], [-3.8, 5.37, 8.78], [-1.9, 6.71, 8.88], [-1.9, 8.07, 10.79], [-3.8, 9.42, 10.74], [-3.8, 5.37, 12.66], [-1.9, 6.71, 12.66], [-1.9, 8.06, 14.56], [-3.8, 4.03, 14.56], [-3.8, 5.37, 16.46], [-1.9, 6.71, 16.46], [-1.9, 8.06, 18.35], [-3.8, 9.4, 18.35], [-3.82, 5.39, 20.21], [-1.93, 6.73, 20.28], [-1.89, 7.96, 22.26], [-3.75, 9.44, 22.35], [-3.86, 5.09, 24.06], [-1.94, 6.54, 24.15], [1.9, 3.07, 7.4], [-3.8, 9.49, 6.84], [-3.8, 10.74, 8.78], [-5.7, 6.71, 8.88], [1.9, 2.7, 10.79], [0.0, 4.05, 10.74], [-3.8, 10.74, 12.66], [-5.7, 6.71, 12.66], [1.9, 2.69, 14.56], [-3.8, 9.4, 14.56], [0.0, 0.0, 16.46], [-5.7, 6.71, 16.46], [-5.7, 8.06, 18.35], [0.0, 4.03, 18.35], [-3.76, 10.7, 20.3], [-5.7, 6.74, 20.28], [-5.66, 8.09, 22.16], [0.0, 4.01, 22.06], [-0.1, 0.23, 24.22], [-5.54, 6.75, 24.07], [-1.9, 3.07, 7.4], [-0.0, 4.12, 6.84], [0.0, 5.37, 8.78], [-1.9, 1.34, 8.88], [-1.9, 2.7, 10.79], [-3.8, 4.05, 10.74], [-0.0, 5.37, 12.66], [1.9, 6.71, 12.66], [-1.9, 2.69, 14.56], [-0.0, 4.03, 14.56], [-0.0, 5.37, 16.46], [1.9, 6.71, 16.46], [-1.9, 2.69, 18.35], [-3.8, 4.03, 18.35], [-0.02, 5.4, 20.2], [1.92, 6.66, 20.21], [-1.93, 2.72, 21.99], [-3.85, 3.99, 22.04], [0.16, 5.12, 24.03], [-2.04, 1.5, 23.93], [-2.79, 3.05, 37.96], [-1.92, 9.07, 37.73], [2.56, 5.9, 37.11], [-0.31, 6.63, 37.05], [-1.59, 7.75, 35.18], [-2.57, 3.04, 35.0], [0.09, 5.22, 34.39], [2.91, 5.87, 34.2], [-2.16, 1.67, 32.43], [-1.24, 7.7, 32.25], [-2.38, 4.5, 31.63], [0.44, 5.16, 31.45], [-0.84, 6.33, 29.67], [-1.81, 1.61, 29.48], [-4.85, 3.78, 28.89], [-2.03, 4.44, 28.75], [2.43, 5.56, 26.88], [-0.56, 6.34, 26.7], [-1.75, 3.14, 26.1], [-4.56, 3.82, 26.0], [-4.69, 8.42, 37.96], [-0.02, 3.7, 37.73], [-3.13, 5.9, 37.11], [-6.0, 6.63, 37.05], [0.31, 2.38, 35.18], [-4.47, 8.41, 35.0], [-5.61, 5.22, 34.39], [-2.79, 5.87, 34.2], [-4.06, 7.04, 32.43], [0.66, 2.33, 32.25], [-4.28, 9.87, 31.63], [-5.26, 5.16, 31.45], [-6.54, 6.32, 29.67], [-3.73, 7.0, 29.51], [0.83, 3.79, 28.89], [-3.94, 9.8, 28.64], [-3.35, 5.55, 27.08], [-6.18, 6.28, 26.75], [-3.64, 8.33, 25.82], [1.01, 3.88, 26.01]], "relaxed_positions_A": [[-1.9, 8.44, 7.4], [-3.8, 4.12, 6.84], [-3.8, 5.37, 8.78], [-1.9, 6.71, 8.88], [-1.9, 8.07, 10.79], [-3.8, 9.42, 10.74], [-3.8, 5.37, 12.66], [-1.9, 6.71, 12.66], [-1.9, 8.06, 14.56], [-3.8, 4.03, 14.56], [-3.8, 5.37, 16.46], [-1.9, 6.71, 16.46], [-1.9, 8.06, 18.35], [-3.8, 9.4, 18.35], [-3.82, 5.39, 20.22], [-1.92, 6.72, 20.27], [-1.89, 7.95, 22.27], [-3.74, 9.46, 22.34], [-3.88, 5.08, 24.06], [-1.93, 6.52, 24.15], [1.9, 3.07, 7.4], [-3.8, 9.49, 6.84], [-3.8, 10.74, 8.78], [-5.7, 6.71, 8.88], [1.9, 2.7, 10.79], [0.0, 4.05, 10.74], [-3.8, 10.74, 12.66], [-5.7, 6.71, 12.66], [1.9, 2.69, 14.56], [-3.8, 9.4, 14.56], [0.0, 0.0, 16.46], [-5.7, 6.71, 16.46], [-5.7, 8.06, 18.35], [0.0, 4.03, 18.35], [-3.75, 10.7, 20.31], [-5.69, 6.74, 20.27], [-5.64, 8.11, 22.16], [0.02, 4.02, 22.06], [-0.06, 0.24, 24.24], [-5.49, 6.79, 24.07], [-1.9, 3.07, 7.4], [-0.0, 4.12, 6.84], [0.0, 5.37, 8.78], [-1.9, 1.34, 8.88], [-1.9, 2.7, 10.79], [-3.8, 4.05, 10.74], [0.0, 5.37, 12.66], [1.9, 6.71, 12.66], [-1.9, 2.69, 14.56], [0.0, 4.03, 14.56], [0.0, 5.37, 16.46], [1.9, 6.71, 16.46], [-1.9, 2.69, 18.35], [-3.8, 4.03, 18.35], [-0.01, 5.41, 20.22], [1.93, 6.67, 20.2], [-1.92, 2.73, 22.0], [-3.84, 3.97, 22.03], [0.21, 5.13, 24.05], [-1.99, 1.51, 23.92], [-2.78, 3.04, 38.01], [-1.91, 9.05, 37.78], [2.57, 5.89, 37.16], [-0.3, 6.61, 37.1], [-1.58, 7.73, 35.23], [-2.56, 3.02, 35.05], [0.1, 5.21, 34.44], [2.92, 5.85, 34.25], [-2.15, 1.65, 32.48], [-1.24, 7.68, 32.3], [-2.37, 4.49, 31.68], [0.44, 5.15, 31.5], [-0.85, 6.32, 29.7], [-1.83, 1.58, 29.53], [-4.88, 3.77, 28.91], [-2.05, 4.41, 28.8], [2.37, 5.57, 26.93], [-0.62, 6.32, 26.74], [-1.79, 3.13, 26.12], [-4.61, 3.83, 26.0], [-4.68, 8.41, 38.01], [-0.01, 3.68, 37.78], [-3.13, 5.89, 37.16], [-6.0, 6.61, 37.1], [0.31, 2.36, 35.23], [-4.46, 8.4, 35.05], [-5.6, 5.21, 34.44], [-2.78, 5.85, 34.25], [-4.05, 7.02, 32.48], [0.66, 2.31, 32.3], [-4.27, 9.86, 31.68], [-5.25, 5.15, 31.5], [-6.56, 6.31, 29.7], [-3.75, 6.98, 29.54], [0.8, 3.78, 28.91], [-3.97, 9.78, 28.66], [-3.39, 5.55, 27.11], [-6.24, 6.27, 26.76], [-3.67, 8.34, 25.8], [0.97, 3.88, 26.04]], "largest_force_eV_per_A": 0.017}, "run_times": ["structure search with the learned potential PET-MAD and D3 (100 atoms): 130 s on 16 vCPUs (AMD EPYC).", "r²SCAN+rVV10 potentials and edges of a bulk crystal in our DFT code (2 atoms): 4 s on 16 vCPUs (AMD EPYC).", "HSE06 band edges of a bulk crystal in our DFT code (2 atoms): 9 s on 16 vCPUs (Intel Xeon).", "r²SCAN+rVV10 relaxation of a slab in our DFT code, 3 runs (40 to 100 atoms): 22 to 365 s each on 16 vCPUs (AMD EPYC, Intel Xeon).", "r²SCAN+rVV10 single point of a slab in our DFT code, 3 runs (40 to 100 atoms): 87 to 209 s each on 16 vCPUs (AMD EPYC, Intel Xeon)."]}